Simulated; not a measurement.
{"reaction": "Ir(acac)(CO)2 + (CH3)3CNH2 → Ir((CH3)3CNH)(CO)2 + Hacac", "what": "Protolysis in the gas: the (CH3)3CNH of (CH3)3CNH2 takes the place of acac on Ir, and that leaves with its H.", "abbreviations": {"Hacac": "acetylacetone (enol), C5H8O2", "acac": "acetylacetonate, C5H7O2"}, "about": "One reaction of two uncharged molecules in the gas. The first is a precursor for atomic layer or chemical vapour deposition, a fragment of one or the product of its earlier exchanges, and the other a co-reactant, etchant, by-product or radical that it may meet. Such reactions run where doses overlap, and are only analogues of those on a surface. The reaction was listed by rule, so the same pair may react faster in another way, and its molecules may never have been made. Each is taken as a monomer, though some, such as BH3 and many of Al's, dimerise. Formulas show which atoms are joined, and no multiple bonds.", "method": {"program": "PySCF 2.15.1, in Gaussian basis sets with density fitting. Elements beyond Kr have scalar-relativistic core potentials, and lighter ones no relativity.", "search": "The learned potential OrbMol-v2 searched each molecule's shapes, conformers and spins. It sought the path from random guesses with the bonds half made, and by drawing the free molecules together, and followed each saddle down on both sides. Isomers of one complex are taken to interconvert freely.", "structures": "The lowest few forms of each molecule and the lowest path's saddles were relaxed in ωB97X-D3(BJ), in def2-TZVP with def2-SVP on C and H. So were that path's intermediates, and the reactants' complex and the deepest one where the potential binds them by over 34 kJ/mol, in one whole spin. That functional also gave the harmonic vibrations (by finite differences), the dipoles, the Mayer bond orders and the Hirshfeld charges, whose free atoms are spherical, spin-restricted Hartree–Fock ones.", "energies": "Single points on those structures in def2-TZVPD, with no counterpoise correction. ωB97M-V is the main method, and each molecule has the spin that is lowest in it. Open shells are unrestricted, and so is a singlet saddle, pair's complex or molecule with a partly filled d shell, where ωB97X-D3(BJ) finds that lower. Those states were tested for stability only in that functional, from which the others start. The d⁰ molecules of Cr, Ru and Os were tested too, unless a doubt says otherwise, but are taken as open shells only where all four functionals prefer that by 8 kJ/mol or more, since exact exchange favours it. Other singlet molecules are restricted and untested. r²SCAN has no exact exchange, and usually puts barriers too low. Spin–orbit coupling is left out, but for the levels of free O, OH and halogen atoms, which are from separate first-order PBE0 runs in our DFT code.", "thermal_terms": "Ideal gases at 1 bar, of rigid rotors with unscaled harmonic vibrations, each in one conformer. The entropy of modes under about 100 cm⁻¹ is damped by Grimme's formula. All the methods share these terms.", "rates": "Transition-state theory from the free reactants over each saddle, with Eckart's tunnelling. That is in series with their meeting, as hard spheres 5 Å across, and with the products' parting, by detailed balance with such a meeting (or for a single product, with its falling apart at kT/h). They're forward rates, in the limit of high pressure, with any complex in a steady state. An error of 10 kJ/mol changes one eightfold at 300 °C. The shared entropies' error can be tenfold too, and isn't in the spread."}, "known_errors": ["Against measurements on small molecules, ωB97M-V missed three of our five marks. Its reaction enthalpies are off by 7 kJ/mol on average (8%) in 27 cases with no transition metal, which passed, and by 20 (24%) in 14 with one, which missed. Its 16 rates of abstraction are off threefold on average, which passed. Its 12 other rates are off twentyfold, and their changes between like cases by 106%, which missed. The worst are its only two of transition metals: Ti(NMe2)4 with NH3 is ten million times too slow, for no known reason, and Fe(CO)4 with H2, which changes spin, 20,000 times too fast. Its 20 activation energies are off by 7 kJ/mol (42%), which missed. In that order CCSD(T), which lacks that Ti case, is off by 6%, 16%, elevenfold, eightfold and 21%. Four more cases have no calculated rate. Nearly all the rates are of silanes and germanes, and none is of Mo, W, Ru, Rh or Ir, nor of an exchange between centres, a silylation, an addition to an oxo or a transfer of O.", "In 47 random cases with a rate, most of them small, a separate search from other random starts gave one over ten times higher in 1 (2%), by 300,000 times, and over ten times lower in 2.", "DFT refines only the potential's lowest saddle for a stage, unless that fails. "], "molecules": {"Ir(acac)(CO)2": {"spin": "singlet", "reacting_bonds": ["Ir–O 2.04 Å, order 0.47; summed over that group's 2 donor atoms, 0.94"], "charges_e": ["Ir +0.09"], "dipole_D": 4.24, "symmetry_number": 2}, "(CH3)3CNH2": {"spin": "singlet", "reacting_bonds": ["H–N 1.02 Å, order 0.99"], "dipole_D": 1.29, "symmetry_number": 1}, "Ir((CH3)3CNH)(CO)2": {"spin": "singlet", "reacting_bonds": ["Ir–N 1.91 Å, order 1.13"], "charges_e": ["Ir +0.07"], "dipole_D": 2.92, "symmetry_number": 1}, "Hacac": {"spin": "singlet", "reacting_bonds": ["H–O 1.01 Å, order 0.86"], "dipole_D": 3.23, "symmetry_number": 1}}, "reaction_enthalpy_at_298_K_kJ_mol": {"ωB97M-V": 128.9, "PW6B95-D3(BJ)": 120.7, "PBE0-D3(BJ)": 114.0, "r²SCAN-D4": 116.0, "range": "14.9 kJ/mol, 12% of their mean size", "signs": "agree"}, "of_which_zero_point_kJ_mol": -2.6, "reaction_entropy_at_298_K_J_mol_K": 22.0, "ωB97M-V_reaction_free_energy_at_1_bar_kJ_mol": {"100 °C": 120.9, "200 °C": 119.2, "300 °C": 117.6, "400 °C": 116.0}, "paths": [{"whole_spin": "singlet", "tries": 72, "path": "The lowest found. A lower one may exist.", "stages": [{"no_barrier": "On the potential the free products can fall together into the reactants' complex with no barrier. ωB97X-D3(BJ) single points at 20 places on that approach, from +42 to -157 kJ/mol over those molecules in their lowest spins, show none over 4 kJ/mol, though one between two of them wouldn't show, and that functional and basis tend to bind more than ωB97M-V does."}], "lowest_complexes_found": [{"what": "the products' complex", "enthalpy_over_the_free_reactants_at_298_K_kJ_mol": {"ωB97M-V": 91.5, "PW6B95-D3(BJ)": 91.3, "PBE0-D3(BJ)": 77.6, "r²SCAN-D4": 71.1, "range": "20.4 kJ/mol, 25% of their mean size", "signs": "agree"}, "entropy_at_298_K_J_mol_K": -161.8, "parting": ["Ir–O 2.10 Å, order 0.34", "H–N 3.06 Å, order 0.03"], "forming": ["Ir–N 1.97 Å, order 0.84", "H–O 1.02 Å, order 0.70"], "other_bonds_between_the_two": ["Ir–H 2.06 Å, order 0.40", "C–N 3.84 Å, order 0.12"], "charge_on_the_first_reactants_atoms_e": 0.08}]}], "rates": {"no_saddle": "The methods enter only by the reaction's free energy, so their agreement says nothing of the rate's error.", "°C": [100, 200, 300, 400], "log10_rate_constant_cm3_per_molecule_and_s": {"ωB97M-V": [-26.5, -22.7, -20.2, -18.5], "PW6B95-D3(BJ)": [-25.4, -21.8, -19.5, -17.8], "PBE0-D3(BJ)": [-24.4, -21.1, -18.9, -17.3], "r²SCAN-D4": [-24.7, -21.3, -19.0, -17.5], "range": [2.1, 1.6, 1.3, 1.2]}, "ωB97M-V_log10_chance_per_collision": [-17.0, -13.2, -10.8, -9.1], "ωB97M-V_limited_at_300_°C_by": "the products' parting, so this is only a ceiling, and the need to line up can make the real rate far lower"}, "run_times": ["search over shapes, conformers and spins, with the learned potential OrbMol-v2, 4 runs (15 to 20 atoms): 31 to 123 s each on 4 vCPUs (AMD EPYC).", "ωB97X-D3(BJ) relaxations and vibrations, and single points in four functionals, in PySCF (19 atoms): 1,615 s on 16 vCPUs (AMD EPYC).", "ωB97X-D3(BJ) relaxations and vibrations, and single points in four functionals, in PySCF (16 atoms): 340 s on 4 vCPUs (AMD EPYC).", "ωB97X-D3(BJ) relaxations and vibrations, and single points in four functionals, in PySCF, 2 runs (15 to 20 atoms): 399 to 1,837 s each on 8 vCPUs (AMD EPYC).", "search for a reaction's path, with the learned potential OrbMol-v2 (35 atoms): 1,983 s on 16 vCPUs (AMD EPYC).", "ωB97X-D3(BJ) single points along a path, in PySCF (35 atoms): 2,106 s on 32 vCPUs (AMD EPYC).", "ωB97X-D3(BJ) relaxation of a complex, its vibrations, and single points in four functionals, in PySCF (35 atoms): 5,557 s on 32 vCPUs (AMD EPYC)."]}